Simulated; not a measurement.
{"film": "amorphous In–Ga–Zn oxide (In:Ga:Zn = 1:2:1)", "defect": "one added Cl", "series": "Added Cl atoms in amorphous In–Ga–Zn oxide (In:Ga:Zn = 1:2:1), from site to site", "method": "Plane-wave PAW DFT in our DFT code, at the one k-point (¼, ¼, ¼) and at the film's own fixed lattice. r²SCAN found the structures, with the middle of a smooth cutoff at 330 eV in the searches and then at 540 eV. HSE06, DD-PBE0 and HISS are single points at those structures, at 510 eV. DD-PBE0 has 1/ε∞ = 0.287 of exact exchange, by the film's calculated ε∞, and HISS is a double range-separated hybrid. An even number of electrons was relaxed without spin, and then tested for a lower magnetic state in r²SCAN, but not in the hybrids. \"HSE06, relaxed\" is no single point, but has each structure converged again in HSE06. At each charge DFT relaxed starting structures about the site. Where a first round of those gave a form of the wanted sort, with an even number of electrons, a learned potential proposed more. The lowest form of that sort was taken, which needn't be the lowest in the cell. Where hops were searched, it then settled, step by step, into any lower minimum that it reaches with its charge kept, either over less than 0.2 eV or, if that minimum is no hop away, by a way no higher than its lowest hop. The film wasn't annealed about it. Only the ion Cl⁻ was searched, between the film's atoms or in the place of an O that it pushes out. The first starts lay within about 3.5 Å of the chosen O, and were followed wherever they relaxed to. A hop moves the defect by over 1.5 Å, or changes which anions are bonded to each other. It keeps its charge all the way, and in r²SCAN has a barrier back of at least 0.15 eV. Ways on which the charge leaves for a band weren't aimed at, and don't count. A move of under 2.5 Å counts only if the ion both loses a metal and gains one. Changing places with an O was hardly searched. A hop may only cross the void that it's in, and leaving that can take several times as much, so the lowest doesn't show how mobile it is. A hop's barrier is r²SCAN's highest saddle over the start, with no zero-point energy or correction for images. Where it has several, those within 0.1 eV of that one were tested too, and some lower ones, as where its prefactor is large. Its rate adds the waiting time over any of them that lengthens the wait by a quarter or more in some method. An untested one may still be the slowest. A rate is along that one way, and counts no time in any minimum but the start. A hop's end may fall further. A single hop may be undone, so these aren't the activation energies of diffusion. Climbing-image nudged elastic bands (NEBs) ran towards the likeliest neighbouring minima. A saddle was sought at each hump, and any that converged was relaxed down both sides, until saddles, or NEBs with no hump, joined the two ends, or a few rounds had run. The lowest hops found are given, with each sort of end in turn. Rates are from harmonic transition-state theory with quantum modes and no thermal expansion, times Skodje and Truhlar's tunnelling factor for a parabolic barrier. A prefactor is one saddle's rate divided by exp(−barrier/kT), so it includes the zero-point energy, which the barrier leaves out. Every method's rate has r²SCAN's prefactor, in which any other mode within 15 cm⁻¹ of zero counts as 15. The modes are the whole cell's, at the lower cutoff. Structures and charges are r²SCAN's. A way that was still unjoined after a few rounds of NEBs was dropped, unless those put it under every joined hop, in which case more were run. In, Ga and Zn count as bonded to O, F or N within 2.65, 2.35 and 2.5 Å, and to Cl within 0.35 more. Two anions are bonded within 2.1 Å, or 2.3 with Cl. A metal's count of O leaves out an added O₂. Its bond to O is broken or made if it passes that length by 0.15 Å on both sides.", "film's_making": "The film is modelled by 8 cubic, periodic and stoichiometric cells of 171 atoms, with no surface and no hydrogen of their own. A learned potential cooled each from a melt, at 10 K/ps from 1,900 to 700 K, at no pressure. r²SCAN relaxed the cells to zero pressure, though a cube keeps a shear stress of about 1 GPa, and aged them: it put a vacancy (neutral, and +2) or a proton at each O, or a hydride beside each metal atom, relaxed, undid that and relaxed again, and kept any form that was over 0.04 eV lower with no O–O or metal–metal bond. A wider search can still find lower ones. A sputtered or ALD film isn't made so, and its structure may differ.", "known_errors": "At 14 sites of seven such defects in two compositions, r²SCAN's search was repeated with about twice the starts and paths. Two, of F and Cl in an O's place, found lower starts and hadn't ended. Of the others' 14 lowest barriers, eight stayed within 0.05 eV, and six fell, by 3 to 23%, so a lower hop is often missed. Converged again in cells four times as large, in r²SCAN at the lower cutoff, 13 barriers moved by 0.06 eV (root mean square; 4% of their mean), and one of them by about 20%. Another, which moves 26 atoms, didn't converge there. At the same structures, 94 r²SCAN barriers, none of them O₂'s, differed in VASP by 0.05 eV (root mean square; 4% of their mean), and the oxide ion's by 9%. Against the RPA at the same structures, 131 barriers of F, Cl, N₂ and the oxide ion differed by 8% in r²SCAN, 4% in HSE06, 5% in DD-PBE0 and 14% in HISS (root mean squares, over their mean of 1.3 eV). These defects' prefactors weren't tested, and nor was the harmonic approximation.", "lab_check": "We know of no measured barrier or rate that is surely this defect's, so these values are unchecked.", "cell": {"atoms": "In18 Ga36 Zn18 O99", "side_Å": 12.86, "film's_density_g/cm³": 5.66}, "site": "cell 1, site 132, an O that was chosen at random, apart from its cell's others", "charges": [{"charge": "−1", "start": {"it_is": "a chloride ion", "its_anions": [{"atom": "Cl", "its_metals_(and_how_many_O_each_has)": "Zn at 2.30 Å (3 O), In at 2.82 Å (5 O)", "Bader_charge_e": -0.7}]}, "search": "42 relaxations at neighbouring places, 38 NEBs and 33 saddles, some of which may be the same", "hops": [{"hop": "Cl moves to another place", "its_move_Å": 2.88, "its_metals": {"kept": "none", "lost": "InZn", "gained": "Ga3"}, "saddles_on_the_way": 1, "film's_change": {"furthest_move": "Cl by 2.88 Å", "move_over_0.5_Å": "1 Cl and 2 O", "bonds_broken": "1 Ga–O and 2 Zn–O", "bonds_made": "1 In–O and 1 Zn–O"}, "saddle": {"its_unstable_mode_moves_most": "Cl", "its_anions": [{"atom": "Cl", "its_metals_(and_how_many_O_each_has)": "Zn at 2.32 Å (4 O), Ga at 2.52 Å (4 O), Ga at 2.68 Å (4 O), In at 2.77 Å (5 O)", "Bader_charge_e": -0.69}], "atoms_within_3.5_Å_of_the_moving_Cl_xyz": "Cl 0.00 0.00 0.00; Zn 0.54 -1.61 -1.58; Ga 1.90 0.48 1.58; Ga -1.27 0.92 2.16; O -2.49 0.53 0.85; O 2.72 -0.06 0.01; O 0.41 0.17 -2.71; In -2.50 -0.39 -1.12; O 0.47 0.28 2.72; O -1.35 -2.04 -1.83; Ga -0.39 1.82 -2.45; O -2.09 1.44 -2.05; O 1.93 2.32 1.34", "imaginary_wavenumber_cm⁻¹": 66}, "end": {"it_is": "a chloride ion", "its_anions": [{"atom": "Cl", "its_metals_(and_how_many_O_each_has)": "Ga at 2.29 Å (4 O), Ga at 2.51 Å (4 O), Ga at 2.60 Å (4 O)", "Bader_charge_e": -0.68}]}, "end_over_the_start_eV": {"r²SCAN": -0.45, "HSE06": -0.51, "DD-PBE0": -0.55, "HISS": -0.68}, "barrier_eV": {"r²SCAN": 0.33, "HSE06": 0.26, "DD-PBE0": 0.24, "HISS": 0.17, "HSE06, relaxed": 0.27}, "barrier's_range_across_methods": {"eV": 0.15, "percent_of_their_mean": 59}, "zero-point_change_eV": 0.03, "rates": {"100 °C": {"prefactor_THz": 0.41, "log10_of_the_rate_per_second": {"r²SCAN": 7.2, "HSE06": 8.1, "DD-PBE0": 8.3, "HISS": 9.3, "HSE06, relaxed": 8.0}, "range_in_decades": 2.1}, "250 °C": {"prefactor_THz": 0.48, "log10_of_the_rate_per_second": {"r²SCAN": 8.5, "HSE06": 9.2, "DD-PBE0": 9.3, "HISS": 10.0, "HSE06, relaxed": 9.1}, "range_in_decades": 1.5}, "400 °C": {"prefactor_THz": 0.52, "log10_of_the_rate_per_second": {"r²SCAN": 9.3, "HSE06": 9.8, "DD-PBE0": 9.9, "HISS": 10.4, "HSE06, relaxed": 9.7}, "range_in_decades": 1.1}}, "notes": ["At the end, relaxing in HSE06 led to another structure, with a move of 0.6 Å, so that has no value."]}, {"hop": "Cl moves to another place", "its_move_Å": 3.53, "its_metals": {"kept": "none", "lost": "InZn", "gained": "InZn"}, "saddles_on_the_way": 1, "film's_change": {"furthest_move": "Cl by 3.53 Å", "move_over_0.5_Å": "1 Cl, 8 O, 1 In, 3 Zn and 1 Ga", "bonds_broken": "4 In–O, 2 Ga–O and 6 Zn–O", "bonds_made": "2 In–O, 1 Ga–O and 4 Zn–O"}, "saddle": {"its_unstable_mode_moves_most": "Cl", "its_anions": [{"atom": "Cl", "its_metals_(and_how_many_O_each_has)": "In at 2.33 Å (4 O), Zn at 2.39 Å (4 O), Zn at 2.80 Å (5 O)", "Bader_charge_e": -0.64}], "atoms_within_3.5_Å_of_the_moving_Cl_xyz": "Cl 0.00 0.00 0.00; In 2.28 -0.17 0.47; Zn -1.33 -0.16 -1.98; O -2.55 -0.60 -0.52; O -0.93 0.80 2.43; Zn -2.43 0.15 1.39; O 2.31 0.37 -1.77; O -0.03 -1.58 -2.65; O -0.64 1.52 -2.64; Ga 0.31 2.15 2.32; O 2.27 1.27 1.96; O 0.80 -1.79 2.64; Zn 1.15 2.08 -2.29; Ga 1.73 -1.16 -2.70; O 2.66 -2.15 0.67", "imaginary_wavenumber_cm⁻¹": 75}, "end": {"it_is": "a chloride ion", "its_anions": [{"atom": "Cl", "its_metals_(and_how_many_O_each_has)": "In at 2.36 Å (4 O), Zn at 2.54 Å (4 O)", "Bader_charge_e": -0.63}]}, "end_over_the_start_eV": {"r²SCAN": 0.6, "HSE06": 0.56, "DD-PBE0": 0.52, "HISS": 0.35, "HSE06, relaxed": 0.56}, "barrier_eV": {"r²SCAN": 0.85, "HSE06": 0.84, "DD-PBE0": 0.81, "HISS": 0.69, "HSE06, relaxed": 0.84}, "barrier's_range_across_methods": {"eV": 0.16, "percent_of_their_mean": 20}, "zero-point_change_eV": 0.02, "rates": {"100 °C": {"prefactor_THz": 2.5, "log10_of_the_rate_per_second": {"r²SCAN": 0.9, "HSE06": 1.1, "DD-PBE0": 1.5, "HISS": 3.1, "HSE06, relaxed": 1.0}, "range_in_decades": 2.1}, "250 °C": {"prefactor_THz": 3.0, "log10_of_the_rate_per_second": {"r²SCAN": 4.3, "HSE06": 4.4, "DD-PBE0": 4.7, "HISS": 5.8, "HSE06, relaxed": 4.3}, "range_in_decades": 1.5}, "400 °C": {"prefactor_THz": 3.3, "log10_of_the_rate_per_second": {"r²SCAN": 6.2, "HSE06": 6.2, "DD-PBE0": 6.5, "HISS": 7.3, "HSE06, relaxed": 6.2}, "range_in_decades": 1.2}}, "notes": ["Much of the cell rearranges on the way, so its barrier and prefactor may depend strongly on the cell's size."]}], "barriers_of_the_other_hops_that_were_found,_in_r²SCAN_at_the_lower_cutoff_eV": [0.87, 1.02, 1.41, 2.21, 3.07], "notes": ["While its hops were searched, it settled 0.06 eV under the first search's lowest form, in r²SCAN, and they start from there.", "r²SCAN's search also met a minimum 0.79 eV under the start, with the defect 4.4 Å away and 5 of the atoms moved by over 0.5 Å."]}], "note_on_the_runs": "A run of rough relaxations has up to four, with the time of all and the steps of the longest.", "run_times": ["rough r²SCAN relaxations of a search, in our DFT code, 12 runs (172 atoms): 133 to 2,213 s each on 4 vCPUs (AMD EPYC, Intel Xeon).", "rough r²SCAN bands, with their saddles and descents, in our DFT code, 38 runs (172 atoms): 222 to 5,302 s each on 4 vCPUs (AMD EPYC, Intel Xeon).", "r²SCAN saddle search and single point, in our DFT code, 2 runs (172 atoms): 501 to 521 s each on 8 vCPUs (AMD EPYC, Intel Xeon).", "single points in HSE06, DD-PBE0, HISS, with the search for lower states, in our DFT code, 4 runs (172 atoms): 39 to 54 s each on one H100.", "HSE06 saddle search and single point, in our DFT code, 2 runs (172 atoms): 30 to 42 s each on one H100.", "r²SCAN relaxation and single point, in our DFT code, 2 runs (172 atoms): 473 to 522 s each on 8 vCPUs (AMD EPYC, Intel Xeon).", "HSE06 relaxation and single point, in our DFT code, 2 runs (172 atoms): 24 to 28 s each on one H100.", "the whole cell's rough r²SCAN force constants, by finite differences, in our DFT code, 2 runs (172 atoms): 195 to 196 s each on one H100.", "the whole cell's rough r²SCAN force constants, by finite differences, in our DFT code (172 atoms): 26,366 s on 4 vCPUs (Intel Xeon)."]}